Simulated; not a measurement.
{"formula": "Fr2H2Po", "space_group": "C2/c", "property": "band gap", "method": {"name": "HSE06, without phonons or spin–orbit coupling, but for the values that name the coupling", "program": "dft", "known_error": "We have no test against measurement on compounds of Po or At, and in our tests on 56 of Tl, Pb or Bi, HSE06 without spin–orbit coupling missed the measured gap by 0.5 eV on average, and was usually too wide."}, "notes": ["The change that spin–orbit coupling makes to the gap is from HSE06 made self-consistent with it.", "In our tests on 16 gaps under 4 eV, HSE06 with the coupling was 0.2 eV narrower than measured on average, and it can be 1 eV narrower in an ionic crystal.", "Coordinates of k are in the reciprocal axes of the conventional cell.", "The remaining notes are on the crystal's structure and ground state.", "Nearly all the compounds of Fr and Po from which the hull is built are copies of like elements' compounds, so a missing competing phase is likelier than usual."], "values": {"band_gap_eV": 2.65, "gap_type": "indirect", "valence_top_at": "zone-boundary point k = (0.5, 0.5, −0.5)", "conduction_bottom_at": "Γ", "least_direct_gap_eV": 2.91, "least_direct_gap_at": "Γ", "band_gap_with_spin_orbit_eV": 2.19, "least_direct_gap_with_spin_orbit_eV": 2.25}, "structure": {"cell": {"a": 11.374, "b": 6.418, "c": 11.137, "beta": 110.65}, "sites": [["Fr", "8f", 0.1279, 0.2313, 0.128], ["H", "8f", 0.225, 0.2899, 0.4849], ["Po", "4e", 0, 0.7271, 0.25]], "relaxed_in": "r²SCAN+rVV10", "starting_structure": "a guess, made by putting other elements into another crystal's structure, with its cell estimated from like compounds, by learned potentials and a fit to DFT's volumes"}, "ground_state": {"method": "r²SCAN+rVV10", "program": "dft", "energy_above_hull_meV_per_atom": 0, "band_gap_eV": 2.41, "band_gap_with_spin_orbit_eV": 2.01, "magnetic_order": "none"}, "run_times": {"this_property": ["HSE06 single point with band energies (10 atoms, 24 k-points, bands at 4 k-points): 28 s on 32 vCPUs (Intel Xeon).", "HSE06 single point with band energies (10 atoms, 15 k-points, bands at 1 k-point): 15 s on 16 vCPUs (Intel Xeon).", "HSE06+SOC single point with band energies (10 atoms, 15 k-points, bands at 1 k-point): 10 min on 32 vCPUs (Intel Xeon).", "Together these used 5.7 vCPU-hours."]}}